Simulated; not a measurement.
{"material": "R3m Sb₂TeSe₂(0001) on R-3c Ga₂O₃(0001)", "family": "junctions of semiconductors and insulators", "design": {"substrate": "Ga2O3 R-3c", "film": "Sb2TeSe2", "fit": 1}, "method": "One abrupt interface between two stoichiometric slabs in vacuum, at 0 K, with the film strained to the substrate. Indices are on the axes of each space group's standard setting. Each crystal was relaxed beforehand in r²SCAN+rVV10 in VASP. The learned potential PET-MAD ranked its faces and endings, and with D3 chose the arrangement, and but for magnetic metals and some other magnets set the film's thinning and inner displacements and each slab's far face, which DFT holds as they are. r²SCAN+rVV10 in our DFT code (PAW, 480 eV, dipole correction) relaxed up to 6 Å on each side of the interface, and the same atoms of each slab alone, for up to three pairs of endings. The values are those of the pair with the highest work of separation less the cost of its two cuts, which is the potential's less what the bare slabs gain in DFT. Band edges are those of the unstrained bulk crystals in HSE06, plus any spin–orbit shift, lined up by the atoms' potentials in each slab's middle, and followed to the interface along any field there. The spin–orbit shifts of Sb₂TeSe₂ are HSE06's own, on that build. They're how far the whole zone's edges move, against the mean potential, when the coupling is turned on. The spin–orbit shifts of Ga₂O₃ are from r²SCAN in VASP.", "check_against_measurements": {"summary": "The valence offsets were compared with published measurements on 103 pairs, whatever face was measured, and the conduction offsets on 40, many of them derived from measured gaps. They were 0.91 and 0.93 eV off (root mean square). Half of the valence offsets were within 0.38 eV, but 19 missed by over 1 eV, and the worst by 3.9 eV. Sorted afterwards, those with a face that is said to be made neutral by a partly filled plane, or with a warning of a field, did no better than predicting no change, and those with a gap of over 6 eV were about 1.2 eV off. The work and the dipole are unchecked. About a fifth of the library was added after this comparison: most of its magnets, ordered alloys and semimetals, every crystal of over 24 atoms, and those with Pr, Nd or a noble gas.", "properties": {"valence offset": {"bar": "missed, with a mean error in a change of 0.92 eV, against a bar of 0.35 and 1.76 for predicting no change", "least_change_taken_as_resolved": "0.95 eV"}, "conduction offset": {"bar": "missed, with a mean error in a change of 0.70 eV, against a bar of 0.35 and 1.42 for predicting no change", "least_change_taken_as_resolved": "0.95 eV"}}}, "known_limit": "Our DFT code often warns that a k-mesh, which is shifted off Γ, lacks the crystal's symmetry. For 107 bulk crystals with that warning, the HSE06 gaps were within 0.1 eV of VASP's. Its effect on the slabs is untested.", "warnings": ["Nothing tests how far the two crystals would react in time, or whether this interface could be grown. Other faces, endings or oxygen contents can give very different values."], "caution": "Some of these results are doubtful; see the notes after them.", "substrate": {"formula": "Ga2O3", "space_group": "R-3c", "lattice_lengths_A": [4.985, 4.985, 13.421], "face": "(0001)", "cells_in_the_ending": 1, "outer_planes_before_relaxing": "Ga, O₃ at 0.8 Å, Ga at 1.6 Å, Ga at 2.2 Å", "on_the_relaxed_bare_face": "each element's outermost atom lies at a depth of 0.0 Å for Ga and 0.1 Å for O", "hse06_gap_eV": 4.63, "r2scan_rvv10_gap_without_spin_orbit_coupling_eV": 3.53, "spin_orbit_coupling_included": true, "bare_ionisation_energy_eV": 7.95, "bare_electron_affinity_eV": 3.31}, "film": {"formula": "Sb2TeSe2", "space_group": "R3m", "lattice_lengths_A": [4.113, 4.113, 29.757], "face": "(0001)", "cells_in_the_ending": 1, "outer_planes_before_relaxing": "Te, Sb at 1.8 Å", "on_the_relaxed_bare_face": "each element's outermost atom lies at a depth of 0.0 Å for Te, 1.7 Å for Sb and 3.4 Å for Se", "note": "The lattice lengths are the unstrained crystal's, and the bare levels the strained film's.", "hse06_gap_eV": 0.33, "r2scan_rvv10_gap_without_spin_orbit_coupling_eV": 0.57, "spin_orbit_coupling_included": true, "bare_ionisation_energy_eV": 5.03, "bare_electron_affinity_eV": 4.7}, "fit": "4 cells of Sb₂TeSe₂(0001) on 3 of Ga₂O₃(0001), with [11-20] along [10-10], in 64.6 Å² and 180 atoms; the film is strained by +5.0% and +5.0% in the plane and −5.7% along its normal", "values": {"valence_offset_eV": 1.98, "conduction_offset_eV": -2.33, "work_of_separation_J_per_m2": 0.42, "shortest_distance_across_A": 2.91, "interface_dipole_eV": -0.94, "alignment": "straddling (type I), with the lower conduction edge in Sb₂TeSe₂ and the higher valence edge in Sb₂TeSe₂"}, "standard_errors": {"valence_offset_eV": 0.07, "conduction_offset_eV": 0.07, "interface_dipole_eV": 0.07}, "definitions": {"valence_offset_eV": "The film's valence edge less the substrate's.", "conduction_offset_eV": "The film's conduction edge less the substrate's.", "work_of_separation_J_per_m2": "The energy to part the interface into two relaxed slabs, with the film still strained.", "shortest_distance_across_A": "The shortest distance between an atom of the substrate and one of the film.", "interface_dipole_eV": "How far joining raises the film's levels against the substrate's, from where a common vacuum level puts them.", "standard_errors": "Rough allowances for tied endings, a field in a slab, charge in r²SCAN's bands or a semimetal's gap on the k-mesh. They aren't statistical, and leave out the method's own error."}, "search": ["the learned potential PET-MAD, with D3's dispersion, relaxed 32 placings, and has a work of separation of 0.40 J/m² for this one", "Ga₂O₃ ends, before relaxing and in one cell of its face, in Ga, O₃ at 0.8 Å, Ga at 1.6 Å, Ga at 2.2 Å", "Sb₂TeSe₂ ends, before relaxing and in one cell of its face, in Te, Sb at 1.8 Å"], "other_endings": [], "bonding": "shortest distance across 2.91 Å (Te–Ga, the film's atom first); contacts within 1.17 times their covalent radii and 0.7 Å of both atoms' shortest: Te–Ga 3.1 per nm² at 2.91–2.92 Å", "structure": {"cell_A": [[0.0, 8.635, 0.0], [-7.478, -4.318, 0.0], [0.0, 0.0, 57.6]], "symbols": "Ga O O O Ga Ga O O O Ga Ga O O O Ga Ga O O O Ga Ga O O O Ga Ga O O O Ga Ga O O O Ga Ga O O O Ga Ga O O O Ga Ga O O O Ga Ga O O O Ga Ga O O O Ga Ga O O O Ga Ga O O O Ga Ga O O O Ga Ga O O O Ga Ga O O O Ga Ga O O O Ga Ga O O O Ga Ga O O O Ga Ga O O O Ga Ga O O O Ga Ga O O O Ga Ga O O O Ga Se Sb Se Sb Te Se Sb Se Sb Te Se Sb Se Sb Te Se Sb Se Sb Te Se Sb Se Sb Te Se Sb Se Sb Te Se Sb Se Sb Te Se Sb Se Sb Te Se Sb Se Sb Te Se Sb Se Sb Te Se Sb Se Sb Te Se Sb Se Sb Te", "substrate_atoms": 120, "positions_from_the_learned_potential_A": [[-4.99, 2.88, 6.74], [-3.22, 2.94, 6.87], [-5.92, 4.38, 6.87], [-0.83, 1.32, 6.87], [-2.49, 1.44, 7.76], [-2.49, 4.32, 8.12], [-1.73, 2.78, 9.11], [-4.03, 1.43, 9.11], [-1.72, 0.11, 9.11], [-4.99, 2.88, 9.97], [-2.49, 1.44, 10.53], [-5.74, 1.57, 11.36], [-3.47, 2.88, 11.36], [-5.74, 4.19, 11.36], [-2.49, 4.32, 12.19], [-4.99, 2.88, 12.78], [-4.23, 1.31, 13.6], [-4.01, 4.32, 13.6], [-1.74, 3.01, 13.6], [-2.49, 1.44, 14.42], [-2.49, 4.32, 15.01], [-3.25, 0.13, 15.84], [-0.98, 1.44, 15.84], [-3.25, 2.75, 15.84], [-4.99, 2.88, 16.66], [-2.49, 1.44, 17.25], [-4.23, 4.19, 18.08], [-6.5, 2.89, 18.08], [-4.23, 1.57, 18.07], [-2.49, 4.31, 18.9], [-4.99, 2.88, 19.47], [-3.25, 2.99, 20.3], [-5.94, 4.33, 20.34], [-0.77, 1.33, 20.32], [-2.49, 1.45, 21.28], [-2.5, 4.31, 21.67], [-1.78, 2.81, 22.55], [-4.04, 1.38, 22.48], [-1.66, 0.13, 22.56], [-4.98, 2.86, 22.84], [-0.0, 2.88, 6.74], [-5.71, -1.38, 6.87], [-0.94, 4.38, 6.87], [-3.32, 5.63, 6.87], [-4.99, 5.76, 7.76], [-4.99, 0.0, 8.12], [-4.22, -1.54, 9.11], [-6.53, -2.88, 9.11], [-4.21, 4.42, 9.11], [-0.0, 2.88, 9.97], [-4.99, -2.88, 10.53], [-0.76, 1.57, 11.36], [-5.97, -1.44, 11.36], [-0.76, 4.19, 11.36], [-4.99, -0.0, 12.19], [-0.0, 2.88, 12.78], [-6.72, -3.01, 13.6], [-6.5, -0.0, 13.6], [-4.23, -1.31, 13.6], [-4.99, 5.76, 14.42], [-4.99, -0.0, 15.01], [-5.74, 4.45, 15.84], [-3.47, 5.76, 15.84], [-5.74, -1.57, 15.84], [-0.0, 2.88, 16.66], [-4.99, 5.76, 17.25], [-6.72, -0.13, 18.07], [-1.51, 2.88, 18.07], [-6.72, -2.75, 18.07], [-4.98, 0.0, 18.89], [-7.48, -1.43, 19.47], [-5.75, -1.35, 20.32], [-0.96, 4.33, 20.32], [-3.27, 5.66, 20.36], [-5.0, -2.88, 21.33], [-4.99, -0.0, 21.63], [-4.26, -1.49, 22.56], [-6.55, -2.92, 22.61], [-4.16, 4.43, 22.58], [-0.01, 2.91, 22.84], [-2.49, 7.2, 6.74], [-0.73, 7.26, 6.87], [-3.43, 0.06, 6.87], [-5.82, 1.32, 6.87], [-0.0, 5.76, 7.76], [-0.0, 0.0, 8.12], [-6.71, 2.78, 9.11], [-1.54, 5.75, 9.11], [-6.7, 0.11, 9.11], [-2.49, -1.44, 9.97], [-0.0, 5.76, 10.53], [-3.25, 5.89, 11.36], [-0.98, 7.2, 11.36], [-3.25, -0.13, 11.36], [-0.0, 8.64, 12.19], [-2.49, 7.2, 12.78], [-1.74, 5.63, 13.6], [-1.51, -0.0, 13.6], [-6.72, 3.01, 13.6], [-0.0, 5.76, 14.42], [-0.0, 8.64, 15.01], [-0.76, 4.45, 15.84], [-5.97, 1.44, 15.84], [-0.76, 7.07, 15.84], [-2.49, 7.2, 16.66], [-0.0, 5.76, 17.25], [-1.73, -0.13, 18.07], [-4.0, -1.44, 18.06], [-1.74, 5.88, 18.07], [-7.48, -4.31, 18.9], [-2.49, 7.19, 19.45], [-0.77, 7.29, 20.35], [-3.43, -0.01, 20.31], [-5.77, 1.33, 20.3], [-7.47, 1.44, 21.32], [-7.46, -4.3, 21.68], [-6.75, 2.82, 22.58], [-1.55, 5.68, 22.6], [-6.63, 0.13, 22.55], [-2.48, 7.19, 22.61], [-5.59, 3.78, 50.86], [-3.11, 3.78, 49.48], [-4.34, 1.62, 47.72], [-5.59, 3.78, 45.97], [-6.84, 1.62, 44.29], [-4.35, 1.62, 41.48], [-5.6, 3.78, 40.08], [-6.84, 1.62, 38.37], [-4.34, 1.62, 36.62], [-5.59, 3.78, 34.94], [-6.84, 1.62, 32.13], [-4.35, 1.62, 30.73], [-5.57, 3.76, 29.01], [-3.02, -0.67, 27.26], [-4.42, 1.76, 25.52], [-5.59, -0.54, 50.86], [-3.11, -0.54, 49.48], [-4.34, 5.94, 47.72], [-5.59, -0.53, 45.97], [-6.84, -2.69, 44.29], [-4.35, 5.94, 41.48], [-5.6, -0.54, 40.08], [-6.84, -2.7, 38.37], [-4.34, 5.94, 36.62], [-5.59, -0.53, 34.94], [-6.84, -2.7, 32.13], [-4.35, 5.94, 30.73], [-5.6, -0.6, 29.03], [-3.2, 3.79, 27.2], [-4.33, 5.93, 25.57], [-1.85, 5.94, 50.86], [-6.85, 1.62, 49.48], [-0.6, 3.78, 47.72], [-1.85, 5.94, 45.97], [-3.1, 3.78, 44.29], [-0.61, 3.78, 41.48], [-1.86, 5.94, 40.08], [-3.1, 3.78, 38.37], [-0.61, 3.78, 36.62], [-1.85, 5.94, 34.94], [-3.1, 3.78, 32.13], [-0.61, 3.78, 30.73], [-1.93, 6.06, 28.98], [-6.85, -2.65, 27.28], [-0.58, 3.75, 25.63], [-1.85, 1.62, 50.86], [-6.85, -2.7, 49.48], [-0.6, 8.1, 47.72], [-1.85, 1.62, 45.97], [-3.1, -0.53, 44.29], [-0.61, 8.1, 41.48], [-1.86, 1.62, 40.08], [-3.1, -0.54, 38.37], [-0.61, 8.1, 36.62], [-1.85, 1.62, 34.94], [-3.1, -0.54, 32.13], [-0.61, 8.1, 30.73], [-1.8, 1.6, 29.04], [-6.78, 1.71, 27.19], [-0.6, 8.07, 25.58]], "relaxed_positions_A": [[-4.99, 2.88, 6.74], [-3.22, 2.94, 6.87], [-5.92, 4.38, 6.87], [-0.83, 1.32, 6.87], [-2.49, 1.44, 7.76], [-2.49, 4.32, 8.12], [-1.73, 2.78, 9.11], [-4.03, 1.43, 9.11], [-1.72, 0.11, 9.11], [-4.99, 2.88, 9.97], [-2.49, 1.44, 10.53], [-5.74, 1.57, 11.36], [-3.47, 2.88, 11.36], [-5.74, 4.19, 11.36], [-2.49, 4.32, 12.19], [-4.99, 2.88, 12.78], [-4.23, 1.31, 13.6], [-4.01, 4.32, 13.6], [-1.74, 3.01, 13.6], [-2.49, 1.44, 14.42], [-2.49, 4.32, 15.01], [-3.25, 0.13, 15.84], [-0.98, 1.44, 15.84], [-3.25, 2.75, 15.84], [-4.99, 2.88, 16.66], [-2.49, 1.44, 17.25], [-4.23, 4.19, 18.07], [-6.5, 2.89, 18.07], [-4.23, 1.57, 18.07], [-2.49, 4.31, 18.9], [-4.99, 2.88, 19.47], [-3.25, 2.99, 20.29], [-5.94, 4.33, 20.32], [-0.77, 1.32, 20.31], [-2.48, 1.44, 21.28], [-2.5, 4.3, 21.66], [-1.77, 2.8, 22.53], [-4.04, 1.38, 22.47], [-1.66, 0.13, 22.55], [-4.98, 2.86, 22.86], [-0.0, 2.88, 6.74], [-5.71, -1.38, 6.87], [-0.94, 4.38, 6.87], [-3.32, 5.63, 6.87], [-4.99, 5.76, 7.76], [-4.99, 0.0, 8.12], [-4.22, -1.54, 9.11], [-6.53, -2.88, 9.11], [-4.21, 4.42, 9.11], [-0.0, 2.88, 9.97], [-4.99, -2.88, 10.53], [-0.76, 1.57, 11.36], [-5.97, -1.44, 11.36], [-0.76, 4.19, 11.36], [-4.99, 0.0, 12.19], [0.0, 2.88, 12.78], [-6.72, -3.01, 13.6], [-6.5, 0.0, 13.6], [-4.23, -1.31, 13.6], [-4.99, 5.76, 14.42], [-4.99, 0.0, 15.01], [-5.74, 4.45, 15.84], [-3.47, 5.76, 15.84], [-5.74, -1.57, 15.84], [0.0, 2.88, 16.66], [-4.99, 5.76, 17.25], [-6.72, -0.13, 18.06], [-1.51, 2.88, 18.07], [-6.72, -2.75, 18.07], [-4.99, 0.0, 18.88], [-7.48, -1.43, 19.47], [-5.74, -1.35, 20.31], [-0.96, 4.33, 20.31], [-3.27, 5.66, 20.35], [-5.0, -2.88, 21.33], [-4.99, -0.01, 21.62], [-4.26, -1.49, 22.55], [-6.55, -2.92, 22.59], [-4.16, 4.42, 22.57], [-0.01, 2.9, 22.86], [-2.49, 7.2, 6.74], [-0.73, 7.26, 6.87], [-3.43, 0.06, 6.87], [-5.82, 1.32, 6.87], [-0.0, 5.76, 7.76], [-0.0, 0.0, 8.12], [-6.71, 2.78, 9.11], [-1.54, 5.75, 9.11], [-6.7, 0.11, 9.11], [-2.49, -1.44, 9.97], [-0.0, 5.76, 10.53], [-3.25, 5.89, 11.36], [-0.98, 7.2, 11.36], [-3.25, -0.13, 11.36], [0.0, 8.64, 12.19], [-2.49, 7.2, 12.78], [-1.74, 5.63, 13.6], [-1.51, 0.0, 13.6], [-6.72, 3.01, 13.6], [0.0, 5.76, 14.42], [0.0, 8.64, 15.01], [-0.76, 4.45, 15.84], [-5.97, 1.44, 15.84], [-0.76, 7.07, 15.84], [-2.49, 7.2, 16.66], [0.0, 5.76, 17.25], [-1.73, -0.13, 18.07], [-4.01, -1.43, 18.06], [-1.74, 5.88, 18.07], [-7.48, -4.31, 18.9], [-2.49, 7.19, 19.44], [-0.78, 7.29, 20.34], [-3.43, -0.0, 20.3], [-5.77, 1.32, 20.29], [-7.47, 1.43, 21.31], [-7.46, -4.31, 21.67], [-6.74, 2.82, 22.56], [-1.55, 5.67, 22.58], [-6.63, 0.13, 22.54], [-2.48, 7.19, 22.59], [-5.58, 3.81, 50.9], [-3.1, 3.81, 49.51], [-4.33, 1.66, 47.76], [-5.58, 3.81, 46.01], [-6.83, 1.66, 44.33], [-4.34, 1.65, 41.52], [-5.59, 3.81, 40.11], [-6.83, 1.65, 38.4], [-4.34, 1.66, 36.66], [-5.58, 3.81, 34.98], [-6.83, 1.65, 32.17], [-4.34, 1.65, 30.76], [-5.56, 3.76, 28.98], [-3.03, -0.67, 27.32], [-4.43, 1.76, 25.5], [-5.58, -0.51, 50.9], [-3.1, -0.51, 49.51], [-4.33, 5.97, 47.76], [-5.58, -0.5, 46.01], [-6.83, -2.66, 44.33], [-4.34, 5.97, 41.52], [-5.59, -0.5, 40.11], [-6.83, -2.66, 38.4], [-4.34, 5.97, 36.66], [-5.58, -0.5, 34.98], [-6.83, -2.67, 32.17], [-4.34, 5.97, 30.76], [-5.59, -0.59, 29.03], [-3.23, 3.8, 27.21], [-4.35, 5.95, 25.55], [-1.84, 5.97, 50.9], [-6.84, 1.65, 49.51], [-0.59, 3.81, 47.76], [-1.84, 5.97, 46.01], [-3.09, 3.81, 44.33], [-0.6, 3.81, 41.52], [-1.85, 5.97, 40.11], [-3.09, 3.81, 38.4], [-0.6, 3.81, 36.66], [-1.84, 5.97, 34.98], [-3.09, 3.81, 32.17], [-0.6, 3.81, 30.76], [-1.93, 6.08, 28.98], [-6.86, -2.62, 27.3], [-0.59, 3.77, 25.59], [-1.84, 1.65, 50.9], [-6.84, -2.67, 49.51], [-0.59, 8.13, 47.76], [-1.84, 1.66, 46.01], [-3.09, -0.5, 44.33], [-0.6, 8.13, 41.52], [-1.85, 1.65, 40.11], [-3.09, -0.51, 38.4], [-0.6, 8.13, 36.66], [-1.84, 1.66, 34.98], [-3.09, -0.51, 32.17], [-0.6, 8.13, 30.76], [-1.81, 1.62, 29.05], [-6.8, 1.74, 27.19], [-0.61, 8.08, 25.56]], "largest_force_eV_per_A": 0.033}, "notes_on_the_results": {"warnings": ["The slab of Sb₂TeSe₂ carries a field, by which its levels are put 0.50 eV lower at the interface than in its middle. The values are less sure for that.", "Alone, the slab of Sb₂TeSe₂ has states deep in its gap, as a face that isn't fully reconstructed does. Its bare levels, the dipole and the work may therefore be far from a real surface's, and so may the line-up where the crystals hardly bond.", "Spin–orbit coupling may close or invert Sb₂TeSe₂'s gap, so its edges may be out by a few tenths of an eV.", "The joined cell has next to no gap in r²SCAN, so the offsets depend on how the states there are filled.", "The comparison with measurements had no search of the whole zone, and took every spin–orbit shift from r²SCAN, so it doesn't test how the edges of Sb₂TeSe₂ are found here."]}, "run_times": ["structure search with the learned potential PET-MAD and D3 (180 atoms): 378 s on 16 vCPUs (AMD EPYC).", "r²SCAN+rVV10 potentials and edges of a bulk crystal in our DFT code, 2 runs (5 to 10 atoms): 5 to 6 s each on 16 vCPUs (AMD EPYC).", "HSE06 band edges of a bulk crystal in our DFT code, 2 runs (5 to 10 atoms): 7 to 21 s each on 16 vCPUs (AMD EPYC, Intel Xeon).", "r²SCAN+rVV10 relaxation of a slab in our DFT code, 3 runs (60 to 180 atoms): 74 to 1,250 s each on 16 vCPUs (AMD EPYC, Intel Xeon).", "r²SCAN+rVV10 single point of a slab in our DFT code, 3 runs (60 to 180 atoms): 107 to 611 s each on 16 vCPUs (AMD EPYC, Intel Xeon).", "HSE06 band edges of Ga₂O₃, at listed points and over the zone, in our DFT code (10 atoms): 16 s on 16 vCPUs (Intel Xeon).", "HSE06 band edges of Sb₂TeSe₂, at listed points and over the zone, in our DFT code (5 atoms): 22 s on 16 vCPUs (Intel Xeon).", "HSE06 band edges of Sb₂TeSe₂ over the zone, without and with spin–orbit coupling, each started from r²SCAN, in our DFT code (5 atoms): 251 s on 16 vCPUs (Intel Xeon)."]}